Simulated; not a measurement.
{"subject": "Diffusion of Ga along the (10-12)[1-210] symmetric tilt boundary of Ru (hcp)", "series": ["Solutes and the host's own atoms diffusing along the (10-12)[1-210] symmetric tilt boundary of Ru (hcp), in which the moving element changes", "Diffusion of Ga along grain boundaries of Ru (hcp), in which the boundary changes", "Diffusion of Ga along the (10-12)[1-210] symmetric tilt boundary of metals, in which the host changes"], "method": "Plane-wave PAW r²SCAN, at a cutoff of 450 eV, with no spin–orbit coupling, zero-point energy, tunnelling or entropy. The periodic cell has 128 sites and one defect, 8.3 Å from its images. Its size is fixed, as are the atoms at its second boundary, 12.7 Å away. The perfect crystal's cell has 96 sites, and meshes that are about as dense. A learned potential proposed the defect's forms and the hops between them, some of several atoms at once, within about 4.5 Å of the boundary. An optimiser of ours then relaxed on r²SCAN's forces the forms that might be lowest, and the forms and saddles of the lowest routes, aiming at 0.03 eV/Å, on 6 k-points and with a Gaussian smearing of 0.25 eV. Those runs had no spin. It passed by those of the host's hops that the potential, corrected by the case's DFT results, put about 0.3 eV or more under their route's top. Hops in which atoms pass from site to site in a ring round the cell were left out. Each relaxed hop was traced from end to end, in steps that move no atom by more than about 1 Å, so a short one may have no points but its ends and its top. No frequencies were calculated. Each energy is a single point on 36 k-points, with a search for lower electronic states, extrapolated from a smearing of 0.15 eV. There the program solves a few k-points and interpolates to the rest, and the search's trials take a coarser mesh. The other methods are such single points on r²SCAN's deciding structures, on 36 k-points, scaled to their own volume of Ru: PBEsol (360 eV, lengths × 0.9954) and RPBE (360 eV, lengths × 1.0116). Lengths, charges and moments are r²SCAN's. A route is a chain of hops that carries Ga on without end, at least partly along the named direction, and its migration barrier is its highest point over that defect's lowest form. A guest and its vacancy or extra atom travel together, within about half the cell's width, so routes on which they part are left out. Each activation energy counts from the lowest state in its own cell, so where the boundary binds the mover it can have a higher one than the crystal and still carry more. An activation energy adds the cost of forming that defect from the lowest state of Ga in the same cell, with the host's atoms taken from or given to the perfect crystal.", "known_errors": "In random cases without a gap, a second search, twice as hard and on another potential, changed the easiest direction's value by 0.03 eV on average (2% of the mean value), and by over 0.1 eV in 4 of 32, and the other direction's by 0.02 eV on average (1% of the mean value), and by over 0.1 eV in 3 of 32. In tests, mostly of metals' grain boundaries, a new search in a cell of about twice the area changed the easiest direction's value by 0.15 eV on average (8% of the mean value), and by over 0.1 eV in 7 of 12, and the other direction's by 0.13 eV on average (6% of the mean value), and by over 0.1 eV in 3 of 11. One ordered boundary or interface at 0 K isn't a real one, which is more disordered and has many routes.", "lab_check": "This sort missed its lab check, of activation energies in metals. Differences between guests in one metal were off by 0.41 eV, or 148% of their measured size. Differences between metals' self-diffusion were off by 0.50 eV, or 54% of their measured size. Most guests' measurements are of the triple product, which includes segregation, and were compared with the route's top over the guest in the perfect crystal. The median of three of our higher-energy boundaries stood for a polycrystal. Each was taken in its easiest direction, though a real polycrystal needs the harder ones too.", "clean_boundary": {"method": "r²SCAN", "crystal": "hcp", "disorientation_deg": 84.59, "energy_J_m2": 0.97, "excess_volume_A": 0.09, "work_of_separation_J_m2": 5.69, "roomiest_hole_radius_A": 1.89, "roomiest_hole_radius_in_the_bulk_A": 1.89, "repeat_in_coincidence_cells": 1, "found_by": "A search of 2,447 trials on interatomic potentials, ranked by the learned PET-MAD, varied the grains' slide, the boundary's number of atoms and its repeat, at the crystal's composition. r²SCAN relaxed the lowest candidates, and this is the lowest of those that ended soundly, or the simplest that ties with it."}, "doubts": ["Some of these results are doubtful; see the notes after them."], "in_the_perfect_crystal": [{"defect": "Ga on a site", "searched": {"PET-MAD": {"starts": 5, "forms": 1}, "r²SCAN": {"forms": 1}}, "forms": [{"form": "A", "Ga": {"neighbours_A": {"Ru": [2.67, 2.67, 2.67, 2.67, 2.67, 2.67, 2.73, 2.73, 2.73, 2.73, 2.73, 2.73]}, "next_atom_beyond_those_A": 3.78, "Voronoi_volume_A3": 13.9, "from_the_nearest_Ru_site_A": 0.0, "Bader_charge_e": 0.44}, "over_the_lowest_form_eV": {"r²SCAN": 0.0}}], "lowest_form_over_the_lowest_state_of_Ga_here_eV": {"r²SCAN": 0.0, "PBEsol": 0.0, "RPBE": 0.0}}, {"defect": "Ga in place of Ru, with one Ru vacancy", "searched": {"PET-MAD": {"starts": 40, "forms": 10, "paths": 31}, "r²SCAN": {"forms": 4, "paths": 2, "further_tops_looked_at": 3}}, "forms": [{"form": "A", "Ga": {"neighbours_A": {"Ru": [2.63, 2.63, 2.66, 2.67, 2.7, 2.71, 2.72, 2.73, 2.73, 2.77, 2.77]}, "next_atom_beyond_those_A": 3.73, "Voronoi_volume_A3": 15.1, "from_the_nearest_Ru_site_A": 0.08, "Bader_charge_e": 0.41}, "emptiest_Ru_site_before_it_was_emptied": {"neighbours_A": {"Ru": [2.64, 2.64, 2.64, 2.64, 2.64, 2.64, 2.7, 2.7, 2.7, 2.7, 2.7, 2.7]}, "next_atom_beyond_those_A": 3.78, "Voronoi_volume_A3": 13.5}, "nearest_atom_to_that_site_now_A": 2.56, "Ga_to_that_A": 2.56, "over_the_lowest_form_eV": {"r²SCAN": 0.0}}, {"form": "B", "Ga": {"neighbours_A": {"Ru": [2.64, 2.65, 2.66, 2.66, 2.68, 2.69, 2.69, 2.72, 2.74, 2.76, 2.81]}, "next_atom_beyond_those_A": 3.73, "Voronoi_volume_A3": 15.0, "from_the_nearest_Ru_site_A": 0.06, "Bader_charge_e": 0.39}, "emptiest_Ru_site_before_it_was_emptied": {"neighbours_A": {"Ru": [2.64, 2.64, 2.64, 2.64, 2.64, 2.64, 2.7, 2.7, 2.7, 2.7, 2.7, 2.7]}, "next_atom_beyond_those_A": 3.78, "Voronoi_volume_A3": 13.5}, "nearest_atom_to_that_site_now_A": 2.61, "Ga_to_that_A": 2.65, "over_the_lowest_form_eV": {"r²SCAN": 0.08}}], "lowest_form_over_the_lowest_state_of_Ga_here_eV": {"r²SCAN": 2.5, "PBEsol": 2.69, "RPBE": 2.34}, "main_hops": [{"hop": 1, "between_forms": ["A", "A"], "atoms_that_move_A": [["Ga", 2.48]], "Ga_at_the_top": {"neighbours_A": {"Ru": [2.43, 2.43, 2.43, 2.43]}, "next_atom_beyond_those_A": 2.99, "Voronoi_volume_A3": 17.3, "Bader_charge_e": 0.51}, "top_over_its_two_ends_eV": {"r²SCAN": [0.76, 0.76]}, "top_over_the_lowest_form_eV": {"r²SCAN": 0.76}}, {"hop": 2, "between_forms": ["A", "B"], "atoms_that_move_A": [["Ru", 2.64]], "Ru_at_the_top": {"neighbours_A": {"Ru": [2.43, 2.45, 2.47], "Ga": [2.49]}, "next_atom_beyond_those_A": 2.93, "Voronoi_volume_A3": 17.3, "Bader_charge_e": -0.02}, "top_over_its_two_ends_eV": {"r²SCAN": [2.16, 2.09]}, "top_over_the_lowest_form_eV": {"r²SCAN": 2.16}}], "lowest_route_in_any_direction": {"hops_in_a_repeat": 6, "repeat_A": 4.26, "highest_hop": 2, "migration_barrier_eV": {"r²SCAN": 2.16, "PBEsol": 2.24, "RPBE": 2.02}}}, {"defect": "Ga as an interstitial, or on a site beside an interstitial Ru atom", "not_calculated": "The learned potential put this defect's forms, and any routes that it found, over 1 eV above another's."}], "at_the_boundary": [{"defect": "Ga on a site", "searched": {"PET-MAD": {"starts": 22, "forms": 6}, "r²SCAN": {"forms": 2}}, "forms": [{"form": "A", "Ga": {"height_A": 0.0, "neighbours_A": {"Ru": [2.55, 2.55, 2.55, 2.55, 2.61, 2.61, 2.61, 2.61, 2.67, 2.77, 2.77]}, "next_atom_beyond_those_A": 3.51, "Voronoi_volume_A3": 13.1, "from_the_nearest_Ru_site_A": 0.08, "Bader_charge_e": 0.42}, "over_the_lowest_form_eV": {"r²SCAN": 0.0}}], "lowest_form_over_the_lowest_state_of_Ga_here_eV": {"r²SCAN": 0.0, "PBEsol": 0.0, "RPBE": 0.0}}, {"defect": "Ga in place of Ru, with one Ru vacancy", "searched": {"PET-MAD": {"starts": 122, "forms": 104, "paths": 349}, "r²SCAN": {"forms": 12, "paths": 12, "further_tops_looked_at": 4}}, "forms": [{"form": "A", "Ga": {"height_A": 0.0, "neighbours_A": {"Ru": [2.51, 2.51, 2.56, 2.56, 2.58, 2.58, 2.61, 2.61, 2.67, 2.82]}, "next_atom_beyond_those_A": 3.48, "Voronoi_volume_A3": 13.5, "from_the_nearest_Ru_site_A": 0.09, "Bader_charge_e": 0.37}, "emptiest_Ru_site_before_it_was_emptied": {"height_A": 0.0, "neighbours_A": {"Ru": [2.53, 2.53, 2.53, 2.53, 2.59, 2.64, 2.64, 2.64, 2.64, 2.7, 2.7]}, "next_atom_beyond_those_A": 3.55, "Voronoi_volume_A3": 12.9}, "nearest_atom_to_that_site_now_A": 2.41, "Ga_to_that_A": 2.67, "over_the_lowest_form_eV": {"r²SCAN": 0.0}}, {"form": "B", "Ga": {"height_A": 1.81, "neighbours_A": {"Ru": [2.5, 2.58, 2.6, 2.7, 2.71, 2.72, 2.78, 2.81, 2.82, 2.86, 2.92]}, "next_atom_beyond_those_A": 3.61, "Voronoi_volume_A3": 15.3, "from_the_nearest_Ru_site_A": 0.17, "Bader_charge_e": 0.4}, "emptiest_Ru_site_before_it_was_emptied": {"height_A": 0.0, "neighbours_A": {"Ru": [2.53, 2.53, 2.53, 2.53, 2.59, 2.64, 2.64, 2.64, 2.64, 2.7, 2.7]}, "next_atom_beyond_those_A": 3.55, "Voronoi_volume_A3": 12.9}, "nearest_atom_to_that_site_now_A": 2.37, "Ga_to_that_A": 2.37, "over_the_lowest_form_eV": {"r²SCAN": 0.59}}, {"form": "C", "Ga": {"height_A": 1.98, "neighbours_A": {"Ru": [2.47, 2.54, 2.56, 2.56, 2.57, 2.69, 2.73, 2.73, 2.98, 2.98, 3.0]}, "next_atom_beyond_those_A": 3.53, "Voronoi_volume_A3": 14.5, "from_the_nearest_Ru_site_A": 0.08, "Bader_charge_e": 0.37}, "emptiest_Ru_site_before_it_was_emptied": {"height_A": 1.95, "neighbours_A": {"Ru": [2.53, 2.53, 2.59, 2.6, 2.6, 2.67, 2.67, 2.7, 2.7, 2.81, 2.93, 2.93]}, "next_atom_beyond_those_A": 3.66, "Voronoi_volume_A3": 13.6}, "nearest_atom_to_that_site_now_A": 2.37, "Ga_to_that_A": 2.72, "over_the_lowest_form_eV": {"r²SCAN": 0.9}}, {"form": "D", "Ga": {"height_A": 1.35, "neighbours_A": {"Ru": [2.52, 2.59, 2.64, 2.68, 2.73, 2.73, 2.78, 2.79, 2.82, 2.83, 2.86]}, "next_atom_beyond_those_A": 3.49, "Voronoi_volume_A3": 15.2, "from_the_nearest_Ru_site_A": 0.4, "Bader_charge_e": 0.4}, "emptiest_Ru_site_before_it_was_emptied": {"height_A": 2.92, "neighbours_A": {"Ru": [2.6, 2.6, 2.63, 2.63, 2.63, 2.65, 2.65, 2.7, 2.7, 2.74, 2.74, 2.94]}, "next_atom_beyond_those_A": 3.77, "Voronoi_volume_A3": 13.6}, "nearest_atom_to_that_site_now_A": 2.29, "Ga_to_that_A": 2.35, "over_the_lowest_form_eV": {"r²SCAN": 1.03}}, {"form": "E", "Ga": {"height_A": 1.3, "neighbours_A": {"Ru": [2.55, 2.58, 2.59, 2.65, 2.65, 2.7, 2.73, 2.75, 2.79, 2.79, 3.02]}, "next_atom_beyond_those_A": 3.46, "Voronoi_volume_A3": 14.7, "from_the_nearest_Ru_site_A": 0.14, "Bader_charge_e": 0.37}, "emptiest_Ru_site_before_it_was_emptied": {"height_A": 1.31, "neighbours_A": {"Ru": [2.62, 2.64, 2.64, 2.65, 2.65, 2.67, 2.67, 2.7, 2.7, 2.71, 2.71, 2.81]}, "next_atom_beyond_those_A": 3.66, "Voronoi_volume_A3": 13.6}, "nearest_atom_to_that_site_now_A": 2.46, "Ga_to_that_A": 2.69, "over_the_lowest_form_eV": {"r²SCAN": 1.15}}, {"form": "F", "Ga": {"height_A": 2.83, "neighbours_A": {"Ru": [2.55, 2.58, 2.61, 2.64, 2.66, 2.7, 2.72, 2.77, 2.84, 2.89, 3.01]}, "next_atom_beyond_those_A": 3.7, "Voronoi_volume_A3": 15.6, "from_the_nearest_Ru_site_A": 0.14, "Bader_charge_e": 0.4}, "emptiest_Ru_site_before_it_was_emptied": {"height_A": 1.31, "neighbours_A": {"Ru": [2.62, 2.64, 2.64, 2.65, 2.65, 2.67, 2.67, 2.7, 2.7, 2.71, 2.71, 2.81]}, "next_atom_beyond_those_A": 3.66, "Voronoi_volume_A3": 13.6}, "nearest_atom_to_that_site_now_A": 2.5, "Ga_to_that_A": 2.51, "over_the_lowest_form_eV": {"r²SCAN": 1.25}}], "lowest_form_over_the_lowest_state_of_Ga_here_eV": {"r²SCAN": 1.26, "PBEsol": 1.39, "RPBE": 1.2}, "main_hops": [{"hop": 1, "between_forms": ["D", "F"], "atoms_that_move_A": [["Ga", 2.21]], "Ga_at_the_top": {"height_A": 2.18, "neighbours_A": {"Ru": [2.38, 2.41, 2.5, 2.51, 2.74, 2.91]}, "next_atom_beyond_those_A": 3.0, "Voronoi_volume_A3": 16.7, "Bader_charge_e": 0.48}, "top_over_its_two_ends_eV": {"r²SCAN": [0.65, 0.44]}, "top_over_the_lowest_form_eV": {"r²SCAN": 1.68}}, {"hop": 2, "between_forms": ["C", "C"], "atoms_that_move_A": [["Ga", 2.74]], "Ga_at_the_top": {"height_A": 2.07, "neighbours_A": {"Ru": [2.32, 2.33, 2.4, 2.75, 2.78, 2.78]}, "next_atom_beyond_those_A": 3.25, "Voronoi_volume_A3": 17.2, "Bader_charge_e": 0.48}, "top_over_its_two_ends_eV": {"r²SCAN": [1.14, 1.14]}, "top_over_the_lowest_form_eV": {"r²SCAN": 2.05}}, {"hop": 3, "between_forms": ["C", "B"], "atoms_that_move_A": [["Ru", 2.27]], "Ru_at_the_top": {"height_A": 0.96, "neighbours_A": {"Ga": [2.41], "Ru": [2.45, 2.52, 2.56]}, "next_atom_beyond_those_A": 2.84, "Voronoi_volume_A3": 16.8, "Bader_charge_e": -0.06, "moment_muB": 0.42}, "top_over_its_two_ends_eV": {"r²SCAN": [1.34, 1.65]}, "top_over_the_lowest_form_eV": {"r²SCAN": 2.25}}, {"hop": 4, "between_forms": ["one that isn't listed", "F"], "atoms_that_move_A": [["Ru", 2.4]], "Ru_at_the_top": {"height_A": 2.27, "neighbours_A": {"Ru": [2.39, 2.48, 2.51], "Ga": [2.46]}, "next_atom_beyond_those_A": 2.8, "Voronoi_volume_A3": 16.6, "Bader_charge_e": -0.02}, "top_over_the_lowest_form_eV": {"r²SCAN": 2.57}}, {"hop": 5, "between_forms": ["D", "E"], "atoms_that_move_A": [["Ru", 2.38]], "Ru_at_the_top": {"height_A": 2.15, "neighbours_A": {"Ga": [2.44], "Ru": [2.46, 2.52, 2.54, 2.65, 2.9, 2.92]}, "next_atom_beyond_those_A": 3.17, "Voronoi_volume_A3": 16.7, "Bader_charge_e": -0.06}, "top_over_its_two_ends_eV": {"r²SCAN": [1.63, 1.52]}, "top_over_the_lowest_form_eV": {"r²SCAN": 2.67}}], "lowest_route_along_[1-210]": {"hops_in_a_repeat": 8, "repeat_A": {"[1-210]": 2.7, "[10-1-1]": 0.0}, "highest_hop": 3, "migration_barrier_eV": {"r²SCAN": 2.25, "PBEsol": 2.31, "RPBE": 2.05}}, "lowest_route_along_[10-1-1]": {"hops_in_a_repeat": 12, "repeat_A": {"[1-210]": 0.0, "[10-1-1]": 6.33}, "highest_hop": 5, "migration_barrier_eV": {"r²SCAN": 2.67, "PBEsol": 2.75, "RPBE": 2.43}}}, {"defect": "Ga as an interstitial, or on a site beside an interstitial Ru atom", "searched": {"PET-MAD": {"starts": 140, "forms": 53, "paths": 1188}, "r²SCAN": {"forms": 15, "paths": 9, "further_tops_looked_at": 18}}, "forms": [{"form": "A", "Ga": {"height_A": 1.06, "neighbours_A": {"Ru": [2.25, 2.28, 2.28, 2.34, 2.47, 2.47]}, "next_atom_beyond_those_A": 2.98, "Voronoi_volume_A3": 12.6, "from_the_nearest_Ru_site_A": 1.72, "Bader_charge_e": 0.39}, "over_the_lowest_form_eV": {"r²SCAN": 0.0}}, {"form": "B", "Ga": {"height_A": 0.63, "neighbours_A": {"Ru": [2.27, 2.4, 2.4, 2.45, 2.53, 2.71, 2.78, 2.85, 2.9]}, "next_atom_beyond_those_A": 3.22, "Voronoi_volume_A3": 13.5, "from_the_nearest_Ru_site_A": 0.82, "Bader_charge_e": 0.43}, "Ru_atom_farthest_off_a_site": {"height_A": 0.64, "neighbours_A": {"Ru": [2.24, 2.32, 2.46, 2.71, 2.75, 2.75, 2.76], "Ga": [2.27]}, "next_atom_beyond_those_A": 2.97, "Voronoi_volume_A3": 13.1, "from_the_nearest_Ru_site_A": 1.5}, "Ga_to_that_A": 2.27, "host_atoms_well_off_their_sites": 1, "over_the_lowest_form_eV": {"r²SCAN": 0.04}}, {"form": "C", "Ga": {"height_A": 1.38, "neighbours_A": {"Ru": [2.66, 2.67, 2.68, 2.7, 2.7, 2.7, 2.7, 2.73, 2.76, 2.82, 2.82, 2.9]}, "next_atom_beyond_those_A": 3.43, "Voronoi_volume_A3": 14.6, "from_the_nearest_Ru_site_A": 0.08, "Bader_charge_e": 0.45}, "Ru_atom_farthest_off_a_site": {"height_A": 0.63, "neighbours_A": {"Ru": [2.25, 2.27, 2.32, 2.47, 2.7, 2.75, 2.79, 2.8]}, "next_atom_beyond_those_A": 2.97, "Voronoi_volume_A3": 13.2, "from_the_nearest_Ru_site_A": 1.43}, "Ga_to_that_A": 3.43, "host_atoms_well_off_their_sites": 2, "over_the_lowest_form_eV": {"r²SCAN": 0.56}}, {"form": "D", "Ga": {"height_A": 1.58, "neighbours_A": {"Ru": [2.43, 2.54, 2.55, 2.58, 2.58, 2.59, 2.66, 2.69, 2.77, 2.89, 2.96, 3.18]}, "next_atom_beyond_those_A": 3.65, "Voronoi_volume_A3": 13.5, "from_the_nearest_Ru_site_A": 0.82, "Bader_charge_e": 0.42}, "Ru_atom_farthest_off_a_site": {"height_A": 3.75, "neighbours_A": {"Ru": [2.27, 2.28, 2.34, 2.47, 2.63, 2.66, 2.72, 2.73]}, "next_atom_beyond_those_A": 2.88, "Voronoi_volume_A3": 12.9, "from_the_nearest_Ru_site_A": 1.36}, "Ga_to_that_A": 4.37, "host_atoms_well_off_their_sites": 3, "over_the_lowest_form_eV": {"r²SCAN": 0.66}}, {"form": "E", "Ga": {"height_A": 1.13, "neighbours_A": {"Ru": [2.6, 2.6, 2.64, 2.66, 2.66, 2.67, 2.67, 2.74, 2.74, 2.91, 2.91, 2.91, 3.05]}, "next_atom_beyond_those_A": 3.62, "Voronoi_volume_A3": 14.2, "from_the_nearest_Ru_site_A": 0.39, "Bader_charge_e": 0.48}, "Ru_atom_farthest_off_a_site": {"height_A": 3.77, "neighbours_A": {"Ru": [2.25, 2.25, 2.33, 2.47, 2.67, 2.67, 2.72, 2.72]}, "next_atom_beyond_those_A": 2.91, "Voronoi_volume_A3": 12.8, "from_the_nearest_Ru_site_A": 1.39}, "Ga_to_that_A": 2.91, "host_atoms_well_off_their_sites": 3, "over_the_lowest_form_eV": {"r²SCAN": 0.87}}], "lowest_form_over_the_lowest_state_of_Ga_here_eV": {"r²SCAN": 3.73, "PBEsol": 3.92, "RPBE": 3.52}, "main_hops": [{"hop": 1, "between_forms": ["A", "A"], "atoms_that_move_A": [["Ga", 2.71]], "Ga_at_the_top": {"height_A": 1.2, "neighbours_A": {"Ru": [2.16, 2.21, 2.43, 2.43, 2.51, 2.51]}, "next_atom_beyond_those_A": 2.75, "Voronoi_volume_A3": 12.3, "Bader_charge_e": 0.39}, "top_over_its_two_ends_eV": {"r²SCAN": [0.77, 0.77]}, "top_over_the_lowest_form_eV": {"r²SCAN": 0.77}}, {"hop": 2, "between_forms": ["D", "A"], "atoms_that_move_A": [["Ru", 1.3], ["Ru", 1.29], ["Ru", 1.13], ["Ga", 1.02]], "Ga_at_the_top": {"height_A": 1.5, "neighbours_A": {"Ru": [2.32, 2.48, 2.48, 2.53, 2.53, 2.56, 2.7, 2.76, 2.78, 2.87, 3.08]}, "next_atom_beyond_those_A": 3.54, "Voronoi_volume_A3": 13.1, "Bader_charge_e": 0.43}, "top_over_its_two_ends_eV": {"r²SCAN": [0.41, 1.07]}, "top_over_the_lowest_form_eV": {"r²SCAN": 1.07}}, {"hop": 3, "between_forms": ["C", "E"], "atoms_that_move_A": [["Ru", 1.84], ["Ru", 1.82], ["Ru", 1.36], ["Ru", 1.22], ["Ru", 1.1]], "Ru_at_the_top": {"height_A": 2.08, "neighbours_A": {"Ru": [2.26, 2.27, 2.31, 2.53, 2.59, 2.66]}, "next_atom_beyond_those_A": 2.87, "Voronoi_volume_A3": 13.1, "Bader_charge_e": -0.01}, "top_over_its_two_ends_eV": {"r²SCAN": [1.15, 0.84]}, "top_over_the_lowest_form_eV": {"r²SCAN": 1.71}}], "lowest_route_along_[1-210]": {"hops_in_a_repeat": 1, "repeat_A": {"[1-210]": 2.7, "[10-1-1]": 0.0}, "highest_hop": 1, "migration_barrier_eV": {"r²SCAN": 0.77, "PBEsol": 0.77, "RPBE": 0.71}}, "lowest_route_along_[10-1-1]": {"highest_hop": 3, "migration_barrier_eV": {"r²SCAN": 1.71, "PBEsol": 1.84, "RPBE": 1.5}}}], "result": {"in the perfect crystal": {"carried_in_r²SCAN_by": "Ga in place of Ru, with one Ru vacancy", "activation_energy_eV": {"r²SCAN": 4.66, "PBEsol": 4.93, "RPBE": 4.35}}, "along [1-210]": {"carried_in_r²SCAN_by": "Ga in place of Ru, with one Ru vacancy", "activation_energy_eV": {"r²SCAN": 3.51, "PBEsol": 3.7, "RPBE": 3.25}}, "along [10-1-1]": {"carried_in_r²SCAN_by": "Ga in place of Ru, with one Ru vacancy", "activation_energy_eV": {"r²SCAN": 3.93, "PBEsol": 4.13, "RPBE": 3.64}}, "segregation_energy_eV_negative_if_bound": {"r²SCAN": -0.64, "PBEsol": -0.66, "RPBE": -0.56}, "easiest_top_over_the_lowest_state_in_the_perfect_crystal_eV": {"r²SCAN": 2.87, "PBEsol": 3.03, "RPBE": 2.69}, "easiest_direction_less_the_perfect_crystal_eV": {"r²SCAN": -1.15, "PBEsol": -1.24, "RPBE": -1.1}, "agreement": "The methods agree on the sign. In r²SCAN, PBEsol and RPBE the activation energy is lower along the boundary. They span 0.14 eV, or 11% of the largest.", "with_the_segregation_energy_counted": {"about": "That difference plus the segregation energy is the change in the activation energy of the flux of Ga, while it's dilute and in equilibrium with the perfect crystal. A strongly bound one soon fills its sites, and then gains less.", "easiest_direction_less_the_perfect_crystal_eV": {"r²SCAN": -1.79, "PBEsol": -1.9, "RPBE": -1.66}, "agreement": "The methods agree on the sign. In r²SCAN, PBEsol and RPBE that flux has a lower activation energy along the boundary. They span 0.24 eV, or 13% of the largest."}, "log10_rates": {"about": "The common logarithm of (kT/h) exp(−E/kT), per second, with that activation energy as E. The prefactor is assumed, and entropies and correlation are left out, so it may be off by a few powers of ten.", "at_100_C": {"easiest direction": {"r²SCAN": -34.5, "PBEsol": -37.1, "RPBE": -31.0, "spread": 6.1}, "perfect crystal": {"r²SCAN": -50.0, "PBEsol": -53.7, "RPBE": -45.9, "spread": 7.8}}, "at_400_C": {"easiest direction": {"r²SCAN": -13.1, "PBEsol": -14.6, "RPBE": -11.2, "spread": 3.4}, "perfect crystal": {"r²SCAN": -21.7, "PBEsol": -23.8, "RPBE": -19.4, "spread": 4.4}}}}, "structures": {"of": "Ga in place of Ru, with one Ru vacancy, at the boundary, relaxed in r²SCAN", "cell_A": [[5.4082, 6.3328, 0.0], [-5.4082, 6.3328, 0.0], [0.0, 0.0, 25.3881]], "boundary_at_z_A": 12.69, "symbols": "Ru Ru Ru Ru Ru Ru Ru Ru Ru Ru Ru Ru Ru Ru Ru Ru Ru Ru Ru Ru Ru Ru Ru Ru Ru Ru Ru Ru Ru Ru Ru Ru Ru Ru Ru Ru Ru Ru Ru Ru Ru Ru Ru Ru Ru Ru Ru Ru Ru Ru Ru Ru Ru Ru Ru Ru Ru Ru Ru Ru Ru Ru Ru Ru Ru Ru Ru Ru Ru Ru Ru Ru Ru Ru Ru Ru Ru Ru Ru Ru Ru Ru Ru Ru Ru Ru Ru Ru Ru Ru Ru Ru Ru Ru Ru Ru Ru Ru Ru Ru Ru Ru Ru Ru Ru Ru Ru Ru Ru Ru Ru Ru Ru Ru Ru Ru Ru Ru Ru Ru Ru Ru Ru Ru Ru Ru Ga", "lowest_form_A": [[-2.7, 10.18, 0.0], [-2.7, 7.59, 0.0], [-1.35, 12.03, 1.31], [-1.35, 9.3, 1.95], [-1.35, 9.3, 23.44], [-1.35, 12.03, 24.08], [0.0, 3.85, 0.0], [0.0, 1.26, 0.0], [1.35, 5.7, 1.31], [1.35, 2.97, 1.95], [1.35, 2.97, 23.44], [1.35, 5.7, 24.08], [0.0, 10.18, 0.0], [0.0, 7.59, 0.0], [1.35, 12.03, 1.31], [1.35, 9.3, 1.95], [1.35, 9.3, 23.44], [1.35, 12.03, 24.08], [2.7, 10.18, 0.0], [2.7, 7.59, 0.0], [4.06, 12.03, 1.31], [4.06, 9.3, 1.95], [4.06, 9.3, 23.44], [4.06, 12.03, 24.08], [-2.7, 7.3, 2.94], [-2.7, 11.05, 3.46], [-1.35, 9.06, 4.55], [-1.35, 6.48, 5.04], [-2.7, 10.79, 6.11], [-2.7, 8.2, 6.66], [-1.36, 12.52, 7.7], [-1.35, 9.93, 8.19], [-2.7, 7.93, 9.31], [-2.7, 11.68, 9.85], [-1.34, 9.7, 10.78], [-1.34, 6.97, 11.38], [-2.72, 11.4, 12.7], [-1.34, 6.97, 14.01], [-1.34, 9.7, 14.61], [-2.7, 11.68, 15.54], [-2.7, 7.93, 16.08], [-1.35, 9.93, 17.2], [-1.35, 12.52, 17.69], [-2.7, 8.2, 18.73], [-2.7, 10.79, 19.27], [-1.35, 6.48, 20.34], [-1.35, 9.06, 20.84], [-2.7, 11.05, 21.93], [-2.7, 7.3, 22.45], [0.0, 0.97, 2.94], [0.0, 4.72, 3.46], [1.35, 2.73, 4.55], [1.35, 0.14, 5.05], [-0.0, 4.45, 6.12], [-0.0, 1.86, 6.66], [1.36, 6.18, 7.71], [1.35, 3.6, 8.22], [0.01, 1.6, 9.32], [-0.01, 5.35, 9.83], [1.31, 3.36, 10.81], [1.33, 0.63, 11.38], [0.01, 4.96, 12.69], [1.33, 0.63, 14.0], [1.31, 3.36, 14.58], [-0.01, 5.35, 15.55], [0.01, 1.6, 16.07], [1.35, 3.6, 17.17], [1.36, 6.18, 17.68], [-0.0, 1.86, 18.73], [-0.0, 4.45, 19.27], [1.35, 0.14, 20.34], [1.35, 2.73, 20.84], [0.0, 4.72, 21.92], [0.0, 0.97, 22.45], [0.0, 7.3, 2.94], [0.0, 11.05, 3.46], [1.35, 9.07, 4.54], [1.35, 6.48, 5.04], [-0.0, 10.8, 6.1], [0.0, 8.19, 6.65], [1.36, 12.52, 7.69], [1.35, 9.92, 8.18], [-0.01, 7.92, 9.27], [-0.0, 11.7, 9.81], [1.35, 9.71, 10.74], [1.35, 6.97, 11.39], [0.08, 8.82, 12.69], [-0.02, 11.42, 12.69], [1.35, 6.97, 14.0], [1.35, 9.71, 14.65], [-0.0, 11.7, 15.58], [-0.0, 7.92, 16.11], [1.35, 9.92, 17.21], [1.36, 12.52, 17.7], [0.0, 8.19, 18.74], [-0.0, 10.8, 19.29], [1.35, 6.48, 20.34], [1.35, 9.07, 20.85], [0.0, 11.05, 21.93], [0.0, 7.3, 22.45], [2.7, 7.3, 2.94], [2.7, 11.05, 3.46], [4.06, 9.06, 4.55], [4.06, 6.48, 5.04], [2.71, 10.79, 6.1], [2.71, 8.19, 6.65], [4.06, 12.51, 7.7], [4.06, 9.93, 8.23], [2.71, 7.92, 9.29], [2.71, 11.69, 9.83], [4.11, 9.68, 10.86], [4.07, 7.01, 11.4], [2.65, 8.81, 12.69], [2.73, 11.39, 12.69], [4.07, 7.0, 13.99], [4.11, 9.68, 14.53], [2.71, 11.69, 15.56], [2.71, 7.92, 16.1], [4.06, 9.93, 17.16], [4.06, 12.51, 17.69], [2.71, 8.19, 18.74], [2.71, 10.79, 19.28], [4.06, 6.48, 20.35], [4.06, 9.06, 20.84], [2.7, 11.05, 21.93], [2.7, 7.3, 22.45], [-2.74, 8.74, 12.69]], "top_of_the_easiest_route_A": [[-2.7, 10.18, 0.0], [-2.7, 7.59, 0.0], [-1.35, 12.03, 1.31], [-1.35, 9.3, 1.95], [-1.35, 9.3, 23.44], [-1.35, 12.03, 24.08], [0.0, 3.85, 0.0], [0.0, 1.26, 0.0], [1.35, 5.7, 1.31], [1.35, 2.97, 1.95], [1.35, 2.97, 23.44], [1.35, 5.7, 24.08], [0.0, 10.18, 0.0], [0.0, 7.59, 0.0], [1.35, 12.03, 1.31], [1.35, 9.3, 1.95], [1.35, 9.3, 23.44], [1.35, 12.03, 24.08], [2.7, 10.18, 0.0], [2.7, 7.59, 0.0], [4.06, 12.03, 1.31], [4.06, 9.3, 1.95], [4.06, 9.3, 23.44], [4.06, 12.03, 24.08], [-2.7, 7.3, 2.94], [-2.7, 11.05, 3.46], [-1.35, 9.06, 4.54], [-1.35, 6.46, 5.05], [-2.71, 10.8, 6.09], [-2.7, 8.2, 6.64], [-1.34, 12.52, 7.73], [-1.35, 9.94, 8.12], [-2.72, 7.93, 9.3], [-2.74, 11.6, 9.82], [-1.41, 7.02, 11.42], [-3.26, 9.3, 11.74], [-2.7, 11.47, 12.88], [-1.36, 6.99, 14.0], [-1.43, 9.65, 14.56], [-2.71, 11.67, 15.58], [-2.71, 7.94, 16.1], [-1.36, 9.93, 17.17], [-1.35, 12.52, 17.69], [-2.71, 8.2, 18.75], [-2.71, 10.79, 19.28], [-1.35, 6.48, 20.35], [-1.36, 9.07, 20.84], [-2.71, 11.06, 21.93], [-2.7, 7.3, 22.46], [-0.0, 0.97, 2.93], [0.0, 4.72, 3.45], [1.35, 2.73, 4.54], [1.36, 0.14, 5.04], [0.01, 4.45, 6.1], [0.01, 1.86, 6.64], [1.35, 6.16, 7.72], [1.36, 3.61, 8.22], [0.01, 1.63, 9.3], [0.03, 5.31, 9.83], [1.36, 0.55, 11.43], [-0.09, 2.48, 12.63], [0.01, 5.08, 12.71], [1.37, 0.68, 14.0], [1.39, 3.33, 14.52], [-0.01, 5.36, 15.57], [0.01, 1.61, 16.12], [1.35, 3.61, 17.17], [1.34, 6.19, 17.69], [-0.0, 1.87, 18.76], [0.0, 4.46, 19.29], [1.35, 0.14, 20.35], [1.35, 2.73, 20.84], [0.0, 4.72, 21.93], [-0.0, 0.97, 22.46], [0.0, 7.3, 2.93], [0.0, 11.06, 3.45], [1.36, 9.06, 4.54], [1.36, 6.47, 5.05], [0.01, 10.8, 6.07], [0.01, 8.19, 6.63], [1.38, 12.53, 7.68], [1.36, 9.91, 8.16], [0.04, 7.88, 9.25], [0.05, 11.73, 9.76], [1.42, 9.69, 10.73], [1.37, 6.91, 11.41], [0.01, 8.82, 12.68], [-0.0, 11.44, 12.81], [1.34, 7.01, 14.01], [1.36, 9.7, 14.65], [-0.0, 11.68, 15.57], [-0.01, 7.93, 16.12], [1.34, 9.93, 17.21], [1.34, 12.52, 17.71], [-0.0, 8.2, 18.76], [-0.01, 10.8, 19.29], [1.35, 6.48, 20.35], [1.35, 9.07, 20.85], [-0.0, 11.06, 21.94], [-0.0, 7.3, 22.46], [2.71, 7.3, 2.93], [2.71, 11.06, 3.45], [4.06, 9.06, 4.55], [4.06, 6.47, 5.05], [2.7, 10.79, 6.09], [2.71, 8.18, 6.64], [4.06, 12.52, 7.72], [4.06, 9.91, 8.17], [2.7, 7.9, 9.27], [2.7, 11.7, 9.79], [4.03, 9.71, 10.73], [4.03, 6.91, 11.4], [2.65, 8.81, 12.69], [2.71, 11.42, 12.72], [4.07, 7.04, 14.03], [4.04, 9.69, 14.62], [2.7, 11.69, 15.6], [2.7, 7.94, 16.15], [4.06, 9.93, 17.21], [4.05, 12.52, 17.7], [2.7, 8.19, 18.76], [2.7, 10.8, 19.3], [4.05, 6.48, 20.35], [4.06, 9.07, 20.85], [2.7, 11.05, 21.93], [2.7, 7.3, 22.46], [-1.15, 9.74, 10.65]]}, "notes_on_the_results": {"doubts": ["For Ga as an interstitial, or on a site beside an interstitial Ru atom, at the boundary: its highest hop along [10-1-1] moves 5 atoms at once, by 7.3 Å in all, in a cell only 8.3 Å wide, so its barrier may depend on that width."]}, "run_times": ["search for forms and paths on the learned potential PET-MAD, 24 runs (95 to 129 atoms): 2 to 2,192 s each on 8 vCPUs (AMD EPYC, Intel Xeon).", "search for forms and paths on the learned potential PET-MAD, 2 runs (127 to 129 atoms): 885 to 6,198 s each on 16 vCPUs (AMD EPYC, Intel Xeon).", "force constants on the learned potential PET-MAD, from which DFT's optimiser starts, 16 runs (127 to 129 atoms): 38 to 227 s each on 8 vCPUs (AMD EPYC, Intel Xeon).", "r²SCAN relaxations of forms, paths and saddles in the DFT code, 25 runs (127 to 129 atoms): 12 to 170 s each on one H100.", "r²SCAN single point, with a search for lower electronic states, in the DFT code, 20 runs (127 to 129 atoms): 40 to 67 s each on one H100.", "PBEsol stresses of the perfect crystal, for its lattice, in the DFT code (2 atoms): 13 s on 16 vCPUs (AMD EPYC).", "PBEsol single point, with a search for lower electronic states, in the DFT code, 8 runs (127 to 129 atoms): 20 to 28 s each on one H100.", "RPBE stresses of the perfect crystal, for its lattice, in the DFT code (2 atoms): 13 s on 16 vCPUs (AMD EPYC).", "RPBE single point, with a search for lower electronic states, in the DFT code, 8 runs (127 to 129 atoms): 21 to 25 s each on one H100.", "r²SCAN single point, with a search for lower electronic states, in the DFT code (128 atoms): 682 s on 16 vCPUs (AMD EPYC).", "PBEsol single point, with a search for lower electronic states, in the DFT code (128 atoms): 284 s on 16 vCPUs (AMD EPYC).", "RPBE single point, with a search for lower electronic states, in the DFT code (128 atoms): 331 s on 16 vCPUs (AMD EPYC).", "r²SCAN relaxations of forms, paths and saddles in the DFT code, 6 runs (95 to 96 atoms): 231 to 788 s each on 8 vCPUs (AMD EPYC 9755).", "r²SCAN single point, with a search for lower electronic states, in the DFT code, 6 runs (95 to 96 atoms): 676 to 1,631 s each on 8 vCPUs (AMD EPYC, AMD EPYC 9755).", "PBEsol single point, with a search for lower electronic states, in the DFT code, 4 runs (95 to 96 atoms): 238 to 547 s each on 8 vCPUs (AMD EPYC, AMD EPYC 9755).", "RPBE single point, with a search for lower electronic states, in the DFT code, 4 runs (95 to 96 atoms): 251 to 506 s each on 8 vCPUs (AMD EPYC, AMD EPYC 9755)."]}